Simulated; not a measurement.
{"series": "Diffusion of Ag along grain boundaries of Ir (fcc)", "what_changes": "the boundary", "about": "These values are gathered from the members' own records, and the series may have further members that aren't given here. A pair of members is compared in the methods that have both. The methods disagree on it if two put it in opposite orders, each by more than any stated margin, and it's otherwise too close to tell if one is within that margin. Signs are counted likewise. A percentage is null where the mean size is within the margin. Agreement between methods doesn't show that they're right.", "quantities": [{"quantity": "activation energy in the easiest direction, in eV", "methods_and_checks": ["r²SCAN forms and saddles in the DFT code, from a learned potential's search, with the other methods as single points on those structures, scaled to their own lattices. They're at 0 K, with one defect in a small periodic cell. Each activation energy counts from the lowest state in its own cell, so a boundary that binds the mover can have a higher one than the crystal and still carry more. H, B, C, N and O were made to travel only as interstitials. This sort missed its lab check, of activation energies in metals. Differences between guests in one metal were off by 0.41 eV, or 148% of their measured size. Differences between metals' self-diffusion were off by 0.50 eV, or 54% of their measured size. Most guests' measurements are of the triple product, which includes segregation, and were compared with the route's top over the guest in the perfect crystal. The median of three of our higher-energy boundaries stood for a polycrystal. Each was taken in its easiest direction, though a real polycrystal needs the harder ones too."], "members": [{"member": "Σ11 (113)[1-10] symmetric tilt boundary", "r²SCAN": 2.77, "PBEsol": 3.02, "RPBE": 2.61}, {"member": "Σ5 (210)[001] symmetric tilt boundary", "r²SCAN": 3.14, "PBEsol": 3.45, "RPBE": 2.91}, {"member": "Σ5 (310)[001] symmetric tilt boundary", "r²SCAN": 3.02, "PBEsol": 3.0, "RPBE": 2.81}], "agreement": {"margin": 0.05, "all methods": {"on_each_member's_sign": {"agree": 3, "disagree": 0}, "on_each_pair's_order": {"agree": 2, "disagree": 0, "too_close_to_tell": 1}}, "PBEsol against r²SCAN": {"on_each_member's_sign": {"agree": 3, "disagree": 0}, "on_each_pair's_order": {"agree": 2, "disagree": 0, "too_close_to_tell": 1}, "mean_difference": 0.18, "mean_absolute_difference_as_percent_of_the_mean_size": 6.5, "mean_absolute_difference_in_changes_between_members_as_percent_of_their_mean_size": 89.2}, "RPBE against r²SCAN": {"on_each_member's_sign": {"agree": 3, "disagree": 0}, "on_each_pair's_order": {"agree": 3, "disagree": 0}, "mean_difference": -0.2, "mean_absolute_difference_as_percent_of_the_mean_size": 6.7, "mean_absolute_difference_in_changes_between_members_as_percent_of_their_mean_size": 18.9}}}, {"quantity": "segregation energy of the lowest state, in eV (negative where it's bound)", "methods_and_checks": ["r²SCAN forms and saddles in the DFT code, from a learned potential's search, with the other methods as single points on those structures, scaled to their own lattices. They're at 0 K, with one defect in a small periodic cell. Each activation energy counts from the lowest state in its own cell, so a boundary that binds the mover can have a higher one than the crystal and still carry more. H, B, C, N and O were made to travel only as interstitials. This sort missed its lab check, of activation energies in metals. Differences between guests in one metal were off by 0.41 eV, or 148% of their measured size. Differences between metals' self-diffusion were off by 0.50 eV, or 54% of their measured size. Most guests' measurements are of the triple product, which includes segregation, and were compared with the route's top over the guest in the perfect crystal. The median of three of our higher-energy boundaries stood for a polycrystal. Each was taken in its easiest direction, though a real polycrystal needs the harder ones too."], "members": [{"member": "Σ11 (113)[1-10] symmetric tilt boundary", "r²SCAN": -0.44, "PBEsol": -0.43, "RPBE": -0.43}, {"member": "Σ5 (210)[001] symmetric tilt boundary", "r²SCAN": -1.03, "PBEsol": -0.98, "RPBE": -1.02}, {"member": "Σ5 (310)[001] symmetric tilt boundary", "r²SCAN": -1.04, "PBEsol": -0.98, "RPBE": -1.0}], "agreement": {"margin": 0.05, "all methods": {"on_each_member's_sign": {"agree": 3, "disagree": 0}, "on_each_pair's_order": {"agree": 2, "disagree": 0, "too_close_to_tell": 1}}, "PBEsol against r²SCAN": {"on_each_member's_sign": {"agree": 3, "disagree": 0}, "on_each_pair's_order": {"agree": 2, "disagree": 0, "too_close_to_tell": 1}, "mean_difference": 0.04, "mean_absolute_difference_as_percent_of_the_mean_size": 4.8, "mean_absolute_difference_in_changes_between_members_as_percent_of_their_mean_size": 8.3}, "RPBE against r²SCAN": {"on_each_member's_sign": {"agree": 3, "disagree": 0}, "on_each_pair's_order": {"agree": 2, "disagree": 0, "too_close_to_tell": 1}, "mean_difference": 0.02, "mean_absolute_difference_as_percent_of_the_mean_size": 2.4, "mean_absolute_difference_in_changes_between_members_as_percent_of_their_mean_size": 5.0}}}, {"quantity": "activation energy in the easiest direction less the perfect crystal's, in eV", "methods_and_checks": ["r²SCAN forms and saddles in the DFT code, from a learned potential's search, with the other methods as single points on those structures, scaled to their own lattices. They're at 0 K, with one defect in a small periodic cell. Each activation energy counts from the lowest state in its own cell, so a boundary that binds the mover can have a higher one than the crystal and still carry more. H, B, C, N and O were made to travel only as interstitials. This sort missed its lab check, of activation energies in metals. Differences between guests in one metal were off by 0.41 eV, or 148% of their measured size. Differences between metals' self-diffusion were off by 0.50 eV, or 54% of their measured size. Most guests' measurements are of the triple product, which includes segregation, and were compared with the route's top over the guest in the perfect crystal. The median of three of our higher-energy boundaries stood for a polycrystal. Each was taken in its easiest direction, though a real polycrystal needs the harder ones too."], "members": [{"member": "Σ11 (113)[1-10] symmetric tilt boundary", "r²SCAN": -1.27, "PBEsol": -1.39, "RPBE": -1.17}, {"member": "Σ5 (210)[001] symmetric tilt boundary", "r²SCAN": -0.9, "PBEsol": -0.96, "RPBE": -0.86}, {"member": "Σ5 (310)[001] symmetric tilt boundary", "r²SCAN": -1.02, "PBEsol": -1.41, "RPBE": -0.97}], "agreement": {"margin": 0.05, "all methods": {"on_each_member's_sign": {"agree": 3, "disagree": 0}, "on_each_pair's_order": {"agree": 2, "disagree": 0, "too_close_to_tell": 1}}, "PBEsol against r²SCAN": {"on_each_member's_sign": {"agree": 3, "disagree": 0}, "on_each_pair's_order": {"agree": 2, "disagree": 0, "too_close_to_tell": 1}, "mean_difference": -0.19, "mean_absolute_difference_as_percent_of_the_mean_size": 17.9, "mean_absolute_difference_in_changes_between_members_as_percent_of_their_mean_size": 89.2}, "RPBE against r²SCAN": {"on_each_member's_sign": {"agree": 3, "disagree": 0}, "on_each_pair's_order": {"agree": 3, "disagree": 0}, "mean_difference": 0.0633, "mean_absolute_difference_as_percent_of_the_mean_size": 6.0, "mean_absolute_difference_in_changes_between_members_as_percent_of_their_mean_size": 16.2}}}, {"quantity": "activation energy of that mover's dilute flux in the easiest direction less the perfect crystal's, in eV (with the segregation energy counted)", "methods_and_checks": ["r²SCAN forms and saddles in the DFT code, from a learned potential's search, with the other methods as single points on those structures, scaled to their own lattices. They're at 0 K, with one defect in a small periodic cell. Each activation energy counts from the lowest state in its own cell, so a boundary that binds the mover can have a higher one than the crystal and still carry more. H, B, C, N and O were made to travel only as interstitials. This sort missed its lab check, of activation energies in metals. Differences between guests in one metal were off by 0.41 eV, or 148% of their measured size. Differences between metals' self-diffusion were off by 0.50 eV, or 54% of their measured size. Most guests' measurements are of the triple product, which includes segregation, and were compared with the route's top over the guest in the perfect crystal. The median of three of our higher-energy boundaries stood for a polycrystal. Each was taken in its easiest direction, though a real polycrystal needs the harder ones too."], "members": [{"member": "Σ11 (113)[1-10] symmetric tilt boundary", "r²SCAN": -1.71, "PBEsol": -1.82, "RPBE": -1.6}, {"member": "Σ5 (210)[001] symmetric tilt boundary", "r²SCAN": -1.93, "PBEsol": -1.94, "RPBE": -1.89}, {"member": "Σ5 (310)[001] symmetric tilt boundary", "r²SCAN": -2.05, "PBEsol": -2.4, "RPBE": -1.97}], "agreement": {"margin": 0.05, "all methods": {"on_each_member's_sign": {"agree": 3, "disagree": 0}, "on_each_pair's_order": {"agree": 3, "disagree": 0}}, "PBEsol against r²SCAN": {"on_each_member's_sign": {"agree": 3, "disagree": 0}, "on_each_pair's_order": {"agree": 3, "disagree": 0}, "mean_difference": -0.157, "mean_absolute_difference_as_percent_of_the_mean_size": 8.3, "mean_absolute_difference_in_changes_between_members_as_percent_of_their_mean_size": 100.0}, "RPBE against r²SCAN": {"on_each_member's_sign": {"agree": 3, "disagree": 0}, "on_each_pair's_order": {"agree": 3, "disagree": 0}, "mean_difference": 0.0767, "mean_absolute_difference_as_percent_of_the_mean_size": 4.0, "mean_absolute_difference_in_changes_between_members_as_percent_of_their_mean_size": 20.6}}}]}